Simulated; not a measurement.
{"subject": "a clean grain boundary", "material": "CoSi2 (fluorite)", "boundary": "Σ7 (111) twist boundary", "method": "Plane-wave PAW DFT in our DFT code, at 0 K, without vibrations or spin–orbit coupling. The cell is a periodic bicrystal of 168 atoms, with two equivalent boundaries about 12 Å apart. r²SCAN relaxed its atoms (to 0.01 eV/Å, from a shaken start in place of the program's test for saddles) and its third vector, with the other two held at r²SCAN's bulk lattice. The boundary's energy is the bicrystal's excess over the perfect crystal, on the same k-points in the plane. The work of separation is the energy to part one boundary into two faces in the same repeat, so it has no plastic work and no larger reconstruction. The faces are as the cut leaves them, and may keep part of the boundary. r²SCAN relaxed the faces on a coarser mesh, and their energy is on the bicrystal's. The values in PBEsol and RPBE are single points on r²SCAN's structures, scaled evenly to each method's own bulk volume. The bicrystal's mesh has 50 k-points, a Gaussian smearing of 0.15 eV is extrapolated to none, and the smooth cutoff's middle is 510 eV in r²SCAN, 450 eV in PBEsol and 450 eV in RPBE. The search for lower electronic states was on for these energies.", "search": "Potentials only proposed the structures. 2,828 trials, many with annealing, varied the grains' slide and the boundary's number of atoms, in one coincidence cell alone, at the crystal's own composition. Most ran on the learned potential NEP89, and the learned potential PET-MAD ranked the best. The first two searches, which were independent, ended on the same energy. r²SCAN relaxed 6 candidates, and this is the lowest that ended soundly, or the simplest within 0.003 J/m² plus 0.7% of it. The cut is the weakest that the potential found among 141 flat and wavy ones.", "lab_check": "Our energies of conducting compounds' boundaries have no lab check, as we found no usable measurement.", "our_tests": "These are of samples from all our crystals. Of 62 boundaries searched again, about three times as long and from other seeds, 4 fell by 3 to 5% in energy and no other by over 1%. In 30, grains 1.7 times as thick changed the energy by 1.3% on average (at most 6.5%), and the excess volume by 0.03 Å (10% of its mean). Relaxing 13 again, with no symmetry and the program's own tolerances and test for saddles, left 12 within 0.5%, while one grain of the other transformed. On six, VASP's r²SCAN was within 3% of our DFT code's in the work of separation, and in the energy within 4%, or 0.003 J/m² for a twin of 0.02.", "doubts": ["Its work of separation is an upper bound, as a larger repeat or a further search may find a weaker cut.", "Some of these results are doubtful; see the notes after them."], "geometry": {"disorientation_deg": 38.2, "lower_grain's_directions": {"x": "[3-2-1]", "y": "[14-5]"}, "r²SCAN_lattice_constants_A": [5.316, 5.316, 5.316], "in_series": ["twist on (111), at 38.2° (the twist angle)"]}, "boundary_energy_J_m2": {"r²SCAN": 1.186, "PBEsol": 1.1, "RPBE": 0.973}, "work_of_separation_J_m2": {"r²SCAN": 2.26, "PBEsol": 2.42, "RPBE": 1.72}, "agreement": "The methods agree on the sign of the boundary's energy, and span 18% of r²SCAN's value. The methods agree on the sign of the work of separation, and span 31% of r²SCAN's value.", "r²SCAN_plain_faces": {"about": "r²SCAN relaxed the perfect crystal's slab, 14 Å thick or more and in its smallest repeat, at the flat cut on this plane that the potential found weakest. Where the grains' planes differ, it's the mean of their two slabs. The work to those faces is the work of that cleaving less the boundary's energy.", "work_of_cleaving_the_perfect_crystal_J_m2": 3.34, "work_of_separation_to_those_faces_J_m2": 2.16}, "r²SCAN_form": {"about": "A bond joins unlike atoms within 2.88 Å, so any between like atoms go uncounted. An atom is disturbed if its nearest shells, of twelve or more atoms, lie, as a root mean square, over a tenth of the shortest bond from their places in either grain. A hole's radius is the distance from its middle to the nearest nucleus. Counts are for one boundary.", "excess_volume_A3_per_A2": -0.06, "repeat_in_coincidence_cells": 1, "repeat's_area_A2": 85.6, "the_boundary's_plane_is": "no mirror or glide plane", "disturbed_atoms_per_nm2": 49.0, "net_bonds_missing_per_nm2": 0.0, "bonds_cut_in_separation_per_nm2": 16.3, "shortest_distances_A": {"bicrystal": {"Co–Co": 2.76, "Co–Si": 2.19, "Si–Si": 2.25}, "bulk": {"Co–Co": 3.76, "Co–Si": 2.3, "Si–Si": 2.66}}, "roomiest_hole's_radius_A": {"bicrystal": 2.29, "bulk": 2.3}}, "r²SCAN_sites": {"about": "The 11 most disturbed of the boundary's unlike sites, and then the bulk's.", "columns": ["element", "height_over_the_boundary_A", "in_each_repeat", "bonds", "shortest_bond_A", "mean_bond_A", "voronoi_volume_A3", "bader_charge_e"], "rows": [["Si", 0.86, 6, 4, 2.2, 2.35, 13.1, 0.54], ["Si", 0.95, 6, 4, 2.2, 2.31, 12.8, 0.33], ["Si", 0.81, 2, 4, 2.27, 2.29, 12.8, 0.51], ["Co", 1.28, 6, 8, 2.19, 2.36, 11.3, -0.81], ["Co", 1.51, 2, 8, 2.2, 2.27, 10.2, -1.31], ["Co", 1.55, 6, 8, 2.22, 2.34, 11.2, -1.09], ["Si", 2.18, 2, 4, 2.27, 2.37, 13.4, 0.39], ["Si", 2.32, 6, 4, 2.24, 2.33, 12.9, 0.57], ["Si", 2.33, 6, 4, 2.25, 2.29, 13.0, 0.6], ["Si", 3.74, 6, 4, 2.29, 2.34, 13.7, 0.54], ["Co", 4.45, 2, 8, 2.27, 2.31, 10.7, -1.09], ["Co", "bulk", null, 8, 2.3, 2.3, 10.6, -1.16], ["Si", "bulk", null, 4, 2.3, 2.3, 13.5, 0.58]]}, "r²SCAN_other_forms": [{"repeat_in_coincidence_cells": 1, "boundary_energy_J_m2": 1.3, "excess_volume_A3_per_A2": 0.02}, {"repeat_in_coincidence_cells": 1, "boundary_energy_J_m2": 1.349, "excess_volume_A3_per_A2": 0.07}], "r²SCAN_structure": {"about": "The relaxed bicrystal, in Cartesian Å. One boundary lies at z = 12.21, and the other at about 0.", "cell": [[9.944, 0.0, 0.0], [4.972, 8.612, 0.0], [-4.235, -3.296, 24.428]], "atoms": ["Si 10.30 1.03 0.81", "Si 8.87 8.31 0.85", "Si 9.68 4.76 0.85", "Si 12.35 7.24 0.86", "Si 6.92 2.34 0.95", "Si 5.86 6.05 0.95", "Si 3.18 3.29 0.95", "Co 7.48 4.44 1.27", "Co 4.72 1.76 1.27", "Co 3.77 5.49 1.28", "Co 10.30 6.77 1.51", "Co 6.78 8.04 1.52", "Co 8.20 0.58 1.55", "Co 10.96 3.08 1.55", "Si 5.32 3.90 2.18", "Si 2.50 1.42 2.31", "Si 6.06 0.20 2.32", "Si 4.60 7.59 2.32", "Si 8.88 2.69 2.32", "Si 8.17 6.37 2.32", "Si 11.70 5.11 2.33", "Si 4.63 1.83 3.73", "Si 7.46 4.32 3.74", "Si 3.88 5.53 3.74", "Si 10.30 6.77 3.83", "Si 6.75 7.99 3.84", "Si 11.01 3.07 3.84", "Si 8.17 0.62 3.85", "Co 5.32 3.90 4.45", "Co 2.51 1.44 4.55", "Co 8.87 2.69 4.56", "Co 4.61 7.56 4.56", "Co 6.03 0.22 4.57", "Co 8.17 6.34 4.58", "Co 11.72 5.13 4.58", "Si 3.21 3.49 5.34", "Si 6.73 2.28 5.34", "Si 0.36 1.03 5.35", "Si 6.04 5.92 5.35", "Si 3.91 -0.21 5.36", "Si 12.42 7.18 5.37", "Si 9.59 4.72 5.42", "Si 5.32 3.89 6.80", "Si 2.49 1.43 6.85", "Si 6.04 0.21 6.86", "Si 8.88 2.69 6.87", "Si 4.61 7.58 6.87", "Si 8.18 6.34 6.87", "Si 11.71 5.12 6.88", "Co 3.20 3.49 7.63", "Co 6.75 2.28 7.64", "Co 3.91 -0.22 7.65", "Co 0.36 1.05 7.65", "Co 6.05 5.92 7.65", "Co 12.41 7.18 7.67", "Co 9.60 4.72 7.77", "Si 1.77 -0.62 8.37", "Si 3.90 5.54 8.37", "Si 8.17 0.62 8.38", "Si 4.62 1.84 8.38", "Si 1.09 3.08 8.47", "Si 7.46 4.29 8.48", "Si 10.29 6.78 8.48", "Si 3.22 3.50 9.88", "Si 6.75 2.24 9.89", "Si 0.37 1.03 9.90", "Si 6.03 5.93 9.90", "Si 3.89 -0.20 9.90", "Si 12.42 7.19 9.91", "Si 9.59 4.72 10.04", "Co 3.96 5.54 10.67", "Co 1.75 -0.58 10.67", "Co 8.14 0.58 10.69", "Co 4.61 1.84 10.70", "Co 1.20 3.12 10.94", "Co 7.44 4.17 10.95", "Co 10.20 6.86 10.95", "Si 11.73 5.32 11.26", "Si 9.05 2.56 11.26", "Si 7.99 6.27 11.27", "Si 2.57 1.37 11.36", "Si 5.23 3.85 11.36", "Si 6.04 0.31 11.37", "Si -0.35 -1.03 11.40", "Si 4.63 1.84 13.02", "Si 7.56 -0.57 13.06", "Si 1.09 0.50 13.07", "Si 5.24 5.57 13.07", "Si 1.80 4.10 13.16", "Si 8.01 3.17 13.16", "Si 4.08 -1.75 13.17", "Co 11.15 6.30 13.48", "Co 0.26 2.57 13.48", "Co 7.44 5.26 13.49", "Co -0.34 -1.04 13.73", "Co 6.74 1.38 13.74", "Co 3.97 3.88 13.76", "Co 3.19 0.24 13.76", "Si 9.60 4.71 14.39", "Si 5.36 -0.21 14.52", "Si 3.22 5.92 14.53", "Si 6.04 3.49 14.53", "Si 2.48 2.23 14.53", "Si 8.88 1.01 14.54", "Si 1.79 -1.42 14.54", "Si 11.04 6.34 15.95", "Si 0.35 2.65 15.95", "Si 7.46 5.14 15.96", "Si -0.34 -1.03 16.04", "Si 6.77 1.43 16.05", "Si 3.21 0.20 16.06", "Si 3.92 3.88 16.06", "Co 9.60 4.71 16.66", "Co 5.35 -0.23 16.76", "Co 2.47 2.25 16.78", "Co 6.07 3.49 16.78", "Co 3.19 5.93 16.78", "Co 8.91 1.03 16.79", "Co 1.79 -1.44 16.80", "Si 3.92 -1.87 17.55", "Si 1.77 4.30 17.56", "Si 8.20 3.08 17.56", "Si 4.63 1.83 17.56", "Si 7.48 -0.62 17.57", "Si 5.33 5.53 17.58", "Si 1.08 0.60 17.63", "Si 9.60 4.71 19.01", "Si 5.35 -0.22 19.06", "Si 3.20 5.93 19.07", "Si 2.48 2.23 19.08", "Si 6.05 3.48 19.08", "Si -1.03 1.02 19.09", "Si 1.79 -1.43 19.09", "Co 3.92 -1.85 19.85", "Co 1.77 4.29 19.85", "Co 7.49 -0.62 19.86", "Co 4.61 1.82 19.86", "Co 8.21 3.07 19.87", "Co 5.33 5.55 19.88", "Co 1.08 0.60 19.98", "Si 6.77 1.44 20.58", "Si 7.47 5.12 20.58", "Si 3.91 3.88 20.59", "Si 6.05 -2.26 20.60", "Si 3.22 0.17 20.69", "Si 0.38 2.67 20.69", "Si -0.36 -1.03 20.70", "Si 3.92 -1.88 22.10", "Si 1.81 4.30 22.11", "Si 4.64 1.82 22.11", "Si 8.20 3.08 22.11", "Si 7.46 -0.61 22.11", "Si 5.32 5.53 22.12", "Si 1.08 0.61 22.25", "Co 7.50 5.07 22.88", "Co 6.71 1.43 22.88", "Co 3.94 3.93 22.90", "Co 6.05 -2.26 22.92", "Co 3.24 0.06 23.15", "Co -0.47 -0.99 23.16", "Co 0.48 2.74 23.16", "Si 1.63 -1.55 23.48", "Si 2.68 2.15 23.48", "Si -1.06 1.21 23.48", "Si 5.44 -0.25 23.57", "Si 9.59 4.81 23.57", "Si -1.85 -2.73 23.58", "Si 6.05 3.48 23.62"]}, "notes_on_the_results": {"doubts": ["So one of another composition may be lower."]}, "run_times": ["search for the boundary's low forms, on the learned potential NEP89 (in LAMMPS) and the learned potential PET-MAD, 2 runs: 1,936 to 1,957 s each on 16 vCPUs (AMD EPYC).", "r²SCAN relaxation of the bulk, in our DFT code (3 atoms): 19 s on 16 vCPUs (AMD EPYC).", "r²SCAN relaxation of one form of the boundary, with single points of it and of the perfect crystal, in our DFT code, 6 runs (168 to 189 atoms): 327 to 685 s each on 32 vCPUs (AMD EPYC, Intel Xeon).", "r²SCAN single points of the bicrystal and the perfect crystal, in our DFT code, 3 runs (168 to 189 atoms): 668 to 4,051 s each on 32 vCPUs (AMD EPYC, Intel Xeon).", "search for the weakest cut, on the learned potential PET-MAD (168 atoms): 140 s on 16 vCPUs (AMD EPYC).", "r²SCAN relaxation and single point of the cleaved cell, in our DFT code (168 atoms): 2,053 s on 32 vCPUs (Intel Xeon).", "PBEsol relaxation of the bulk, in our DFT code (3 atoms): 15 s on 16 vCPUs (AMD EPYC).", "PBEsol single points of the bicrystal and the perfect crystal, in our DFT code (168 atoms): 327 s on 32 vCPUs (AMD EPYC).", "PBEsol single point of the cleaved cell, in our DFT code (168 atoms): 671 s on 32 vCPUs (AMD EPYC 9755).", "RPBE relaxation of the bulk, in our DFT code (3 atoms): 15 s on 16 vCPUs (AMD EPYC).", "RPBE single points of the bicrystal and the perfect crystal, in our DFT code (168 atoms): 339 s on 32 vCPUs (AMD EPYC).", "RPBE single point of the cleaved cell, in our DFT code (168 atoms): 961 s on 32 vCPUs (AMD EPYC 9755).", "search for the perfect crystal's weakest flat cut, on the learned potential PET-MAD (15 atoms): 21 s on 8 vCPUs (AMD EPYC).", "r²SCAN relaxation and single point of the cleaved cell, in our DFT code (15 atoms): 84 s on 8 vCPUs (AMD EPYC)."]}